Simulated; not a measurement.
{"formula": "RaSbO2Br", "space_group": "Cmcm", "property": "band gap", "method": {"name": "HSE06, without phonons or spin–orbit coupling, but for the values that name the coupling", "program": "dft", "known_error": "In our tests on 31 oxides and halides of Zn, Cd, Ga, In, Ge, Sn or Sb, HSE06's gap was nearly always narrower than the measured one, by 0.55 eV on average."}, "notes": ["HSE06's band edges were sought on its k-mesh, at points where the ground state's bands lie at or near their edges, and where its own levels pointed to a narrower gap. So a place that symmetry doesn't fix is usually taken from those bands, and is only rough.", "The change that spin–orbit coupling makes to the gap is from HSE06 made self-consistent with it.", "Coordinates of k are in the reciprocal axes of the conventional cell.", "The remaining notes are on the crystal's structure and ground state.", "Nearly all the compounds of Ra from which the hull is built are copies of like elements' compounds, so a missing competing phase is likelier than usual."], "structure": {"cell": {"a": 6.065, "b": 14.055, "c": 5.615}, "sites": [["Ra", "4c", 0, 0.1209, 0.25], ["Sb", "4c", 0, 0.4372, 0.25], ["O", "8e", 0.2895, 0, 0], ["Br", "4c", 0, 0.7474, 0.25]], "relaxed_in": "r²SCAN", "starting_structure": "a guess, made by putting other elements into another crystal's structure, with its cell estimated from like compounds, by learned potentials and a fit to DFT's volumes"}, "values": {"band_gap_eV": 3.61, "gap_type": "indirect, but nearly direct", "valence_top_at": "near k = (0.44, 0, 0)", "conduction_bottom_at": "near k = (0.35, 0.02, 0)", "least_direct_gap_eV": 3.62, "least_direct_gap_at": "near k = (0.37, 0, 0)", "band_gap_with_spin_orbit_eV": 3.59, "least_direct_gap_with_spin_orbit_eV": 3.61}, "ground_state": {"method": "r²SCAN", "program": "dft", "energy_above_hull_meV_per_atom": 0, "band_gap_eV": 2.98, "band_gap_with_spin_orbit_eV": 2.97, "magnetic_order": "none"}, "notes_on_the_results": {"notes": ["At their nearest, the two edges' k-points lie 0.10 Å⁻¹ apart."]}, "run_times": {"this_property": ["HSE06 single point with band energies, 2 runs (10 atoms): 17 s (3×3×3 k-mesh, bands at 3 k-points) and 24 s (48 k-points, bands at 4 k-points) on 16 vCPUs (Intel Xeon).", "HSE06+SOC single point with band energies (10 atoms, 3×3×3 k-mesh, bands at 3 k-points): 7.6 min on 32 vCPUs (Intel Xeon).", "Together these used 4.2 vCPU-hours."]}}